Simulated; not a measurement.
{"formula": "Rb2Na4Be2O5", "space_group": "P4_2/mnm", "property": "orbital make-up of the electronic states", "method": {"name": "r²SCAN, with Löwdin's projections of the states", "program": "our DFT code", "known_error": "In our tests on 61 crystals, our DFT code and VASP agreed within 0.05 eV on a centre and 1 point on a share nine times in ten, but another choice of orbitals often changes a share by 10 to 60% of itself, and typically moves a centre by 0.1 eV, or by 0.3 for an early metal's d and 0.7 for a metal's p."}, "notes": ["Our DFT code projects the states on free atoms' orbitals, made orthogonal by Löwdin's method, and our own script averages over energy, so counts and shares are approximate.", "A shell's centre is the mean energy of the middle 80% of its filled states, over all its element's atoms, and its marks are the means around their 10% and 90% points. Its count includes its share of the bonds, so a formally empty shell has one too.", "What a shell has below the lowest energy that is counted, as in the 2s bands of N, O and F, is left out, so its count can be short.", "Energies are from the valence-band top, and states are counted down to −12 eV, or −17 for Rb 4p. A shell may have gaps between its marks, so its centre is a mean and needn't be a level. Weight in a distant band can pull a mark far out, and the centre too.", "The shares of the highest filled and the lowest empty state are means over any states that are degenerate with them. Those within 0.3 eV can differ, since a flatter band nearby can outweigh that state.", "These states are calculated without spin–orbit coupling, which would split Rb 4p.", "The remaining notes are on the crystal's structure and ground state.", "The gap in r²SCAN is typically 20 to 30% too narrow, by our tests."], "caution": "Some of these results are doubtful; see the notes after them.", "structure": {"cell": {"a": 6.09, "c": 9.814}, "sites": [["Rb", "4f", 0.3154, 0.3154, 0], ["Na", "4d", 0, 0.5, 0.25], ["Na", "4e", 0, 0, 0.2276], ["Be", "4g", 0.1832, 0.8168, 0], ["O", "2a", 0, 0, 0], ["O", "8j", 0.2332, 0.2332, 0.359]], "relaxed_in": "r²SCAN", "starting_structure": "a guess, made by putting other elements into another crystal's structure, and relaxing or resizing it with learned potentials"}, "values": {"filled_shells": {"Rb 4p": {"electrons_per_atom": 5.9, "centre_eV": -10.38, "lower_mark_eV": -10.8, "upper_mark_eV": -9.8}, "O 2p": {"electrons_per_atom": 5.3, "centre_eV": -1.37, "lower_mark_eV": -3.1, "upper_mark_eV": -0.3}}, "shares_within_0.3_eV_of_the_valence_band_top_percent": {"O 2p": 97, "the rest": 3}, "shares_within_0.3_eV_of_the_conduction_band_bottom_percent": {"O 2p": 3, "the rest": 97}, "shares_of_the_highest_filled_state_percent": {"O 2p": 97, "the rest": 3}, "shares_of_the_lowest_empty_state_percent": {"the rest": 100}}, "ground_state": {"method": "r²SCAN", "program": "our DFT code", "energy_above_hull_meV_per_atom": 0, "magnetic_order": "none"}, "notes_on_the_results": {"notes": ["The highest energy at which Rb 4p holds most of the states is −9.68 eV, and the next band begins 5.45 eV above that.", "The rest of the states lies in shells that aren't named, such as most elements' outer s, or in no orbital, as between the atoms. At the conduction-band bottom it is so large that the named shells are a poor description. Most metals' empty p shells aren't projected on, so their neighbours' counts and shares take in part of that weight."]}, "run_times": {"this_property": ["Our DFT code, r²SCAN single point with density of states (26 atoms, 48 k-points, 486-point k-mesh for the density of states): 14 s on 16 vCPUs (AMD EPYC)."]}}